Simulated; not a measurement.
{"material": "Pnma LaBO₃(101) on P6₃/mmc Na₃As(10-11)", "family": "junctions of semiconductors and insulators", "design": {"substrate": "Na3As", "film": "LaBO3", "fit": 1}, "method": "One abrupt interface between two stoichiometric slabs in vacuum, at 0 K, with the film strained to the substrate. Indices are on the axes of each space group's standard setting. Each crystal was relaxed beforehand in r²SCAN+rVV10 in VASP. The learned potential PET-MAD ranked its faces and endings, and with D3 chose the arrangement, and but for magnetic metals and some other magnets set the film's thinning and inner displacements and each slab's far face, which DFT holds as they are. r²SCAN+rVV10 in our DFT code (PAW, 480 eV, dipole correction) relaxed up to 6 Å on each side of the interface, and the same atoms of each slab alone, for up to three pairs of endings. The values are those of the pair with the highest work of separation less the cost of its two cuts, which is the potential's less what the bare slabs gain in DFT. Band edges are those of the unstrained bulk crystals in HSE06, plus any spin–orbit shift from r²SCAN in VASP, lined up by the atoms' potentials in each slab's middle, and followed to the interface along any field there.", "check_against_measurements": {"summary": "The valence offsets were compared with published measurements on 103 pairs, whatever face was measured, and the conduction offsets on 40, many of them derived from measured gaps. They were 0.91 and 0.93 eV off (root mean square). Half of the valence offsets were within 0.38 eV, but 19 missed by over 1 eV, and the worst by 3.9 eV. Sorted afterwards, those with a face that is said to be made neutral by a partly filled plane, or with a warning of a field, did no better than predicting no change, and those with a gap of over 6 eV were about 1.2 eV off. The work and the dipole are unchecked. About a fifth of the library was added after this comparison: most of its magnets, ordered alloys and semimetals, every crystal of over 24 atoms, and those with Pr, Nd or a noble gas.", "properties": {"valence offset": {"bar": "missed, with a mean error in a change of 0.92 eV, against a bar of 0.35 and 1.76 for predicting no change", "least_change_taken_as_resolved": "0.95 eV"}, "conduction offset": {"bar": "missed, with a mean error in a change of 0.70 eV, against a bar of 0.35 and 1.42 for predicting no change", "least_change_taken_as_resolved": "0.95 eV"}}}, "warnings": ["Nothing tests how far the two crystals would react in time, or whether this interface could be grown. Other faces, endings or oxygen contents can give very different values."], "caution": "Some of these results are doubtful; see the notes after them.", "substrate": {"formula": "Na3As", "space_group": "P6_3/mmc", "lattice_lengths_A": [5.011, 5.011, 8.929], "face": "(10-11)", "cells_in_the_ending": 1, "outer_planes_before_relaxing": "Na, Na₂ at 0.6 Å, As at 1.3 Å, As at 1.9 Å", "on_the_relaxed_bare_face": "each element's outermost atom lies at a depth of 0.0 Å for Na and 1.1 Å for As", "hse06_gap_eV": 0.72, "r2scan_rvv10_gap_without_spin_orbit_coupling_eV": 0.69, "spin_orbit_coupling_included": true, "bare_ionisation_energy_eV": 2.95, "bare_electron_affinity_eV": 2.23}, "film": {"formula": "LaBO3", "space_group": "Pnma", "lattice_lengths_A": [5.806, 5.108, 8.235], "face": "(101)", "cells_in_the_ending": 1, "outer_planes_before_relaxing": "O₂, LaB at 0.4 Å, LaO₂ at 0.9 Å, BO at 1.2 Å", "on_the_relaxed_bare_face": "each element's outermost atom lies at a depth of 0.0 Å for O, 0.4 Å for B and 0.5 Å for La", "note": "The lattice lengths are the unstrained crystal's, and the bare levels the strained film's.", "hse06_gap_eV": 6.73, "r2scan_rvv10_gap_without_spin_orbit_coupling_eV": 5.33, "spin_orbit_coupling_included": true, "bare_ionisation_energy_eV": 6.82, "bare_electron_affinity_eV": 0.09}, "fit": "2 cells of LaBO₃(101) on 2 of Na₃As(10-11), with [010] along [1-210], in 99.5 Å² and 256 atoms; the film is strained by −1.5% and −1.9% in the plane and +1.8% along its normal", "values": {"valence_offset_eV": -3.46, "conduction_offset_eV": 2.56, "work_of_separation_J_per_m2": 0.88, "shortest_distance_across_A": 2.22, "interface_dipole_eV": 0.42, "alignment": "straddling (type I), with the lower conduction edge in Na₃As and the higher valence edge in Na₃As"}, "standard_errors": {}, "definitions": {"valence_offset_eV": "The film's valence edge less the substrate's.", "conduction_offset_eV": "The film's conduction edge less the substrate's.", "work_of_separation_J_per_m2": "The energy to part the interface into two relaxed slabs, with the film still strained.", "shortest_distance_across_A": "The shortest distance between an atom of the substrate and one of the film.", "interface_dipole_eV": "How far joining raises the film's levels against the substrate's, from where a common vacuum level puts them."}, "search": ["the learned potential PET-MAD, with D3's dispersion, relaxed 32 placings of 2 pairs of endings, and has a work of separation of 1.03 J/m² for this one", "Na₃As ends, before relaxing and in one cell of its face, in Na, Na₂ at 0.6 Å, As at 1.3 Å, As at 1.9 Å", "LaBO₃ ends, before relaxing and in one cell of its face, in O₂, LaB at 0.4 Å, LaO₂ at 0.9 Å, BO at 1.2 Å"], "other_endings": ["in the same DFT with Na₃As ending in Na, Na₂ at 1.3 Å, As at 2.0 Å, As at 2.6 Å, which ranks 0.05 J/m² behind: valence offset −3.65 eV, conduction offset +2.37 eV, dipole +0.23 eV and work of separation 0.86 J/m², with a bare ionisation energy of 2.95 eV for Na₃As and O–Na nearest across (its joined cell's furthest atom, of Na, moved 2.42 Å; less sure, for a rearranged joined cell and a rearranged bare slab)"], "bonding": "shortest distance across 2.22 Å (O–Na, the film's atom first); contacts within 1.17 times their covalent radii and 0.7 Å of both atoms' shortest: O–Na 14.1 per nm² at 2.22–2.62 Å, B–Na 2.0 per nm² at 2.68 Å, La–As 4.0 per nm² at 3.29–3.46 Å", "structure": {"cell_A": [[5.011, 0.0, 0.0], [0.0, 19.854, 0.0], [0.0, 0.0, 56.0]], "symbols": "Na Na Na As As Na Na Na Na Na Na As As Na Na Na Na Na Na As As Na Na Na Na Na Na As As Na Na Na Na Na Na As As Na Na Na Na Na Na As As Na Na Na Na Na Na As As Na Na Na Na Na Na As As Na Na Na Na Na Na As As Na Na Na Na Na Na As As Na Na Na Na Na Na As As Na Na Na Na Na Na As As Na Na Na O O La B O O La O B O O B O La O O B La O O O O La B O O La O B O O B O La O O B La O O O O La B O O La O B O O B O La O O B La O O O O La B O O La O B O O B O La O O B La O O O O La B O O La O B O O B O La O O B La O O O O La B O O La O B O O B O La O O B La O O O O La B O O La O B O O B O La O O B La O O O O La B O O La O B O O B O La O O B La O O", "substrate_atoms": 96, "positions_from_the_learned_potential_A": [[2.51, 4.31, 7.22], [5.0, 7.16, 7.35], [2.5, 10.2, 7.47], [2.5, 1.72, 8.35], [2.5, 7.02, 8.74], [0.01, 9.16, 9.65], [5.01, 2.54, 9.45], [2.5, 4.4, 10.27], [5.01, 6.31, 10.66], [2.51, 8.34, 11.43], [2.5, 1.72, 11.47], [0.0, 3.72, 12.09], [5.01, 8.99, 12.74], [0.0, 1.06, 13.38], [2.51, 4.35, 13.39], [5.01, 6.34, 14.04], [2.51, 8.27, 14.7], [2.51, 0.33, 15.35], [5.01, 3.62, 15.36], [2.51, 5.61, 16.0], [5.01, 0.96, 16.65], [2.51, 2.95, 17.29], [5.01, 6.24, 17.3], [2.51, 8.23, 17.94], [2.51, 0.24, 18.61], [5.01, 2.23, 19.25], [2.51, 5.52, 19.26], [0.0, 7.51, 19.9], [2.51, 2.86, 20.55], [0.0, 4.85, 21.19], [2.51, 8.14, 21.2], [2.51, 0.2, 21.84], [0.0, 2.14, 22.51], [2.51, 4.13, 23.15], [5.01, 7.42, 23.16], [2.51, 9.41, 23.8], [5.01, 4.76, 24.49], [2.17, 6.8, 25.13], [2.59, 0.06, 25.2], [0.06, 2.01, 25.85], [2.7, 3.95, 26.17], [4.53, 6.63, 26.82], [2.05, 9.46, 27.4], [2.76, 1.38, 27.81], [1.81, 6.74, 28.38], [3.94, 8.85, 29.54], [1.3, 3.85, 28.56], [3.94, 5.51, 29.58], [0.0, 14.24, 7.22], [2.5, 17.08, 7.35], [5.01, 0.28, 7.47], [5.01, 11.65, 8.35], [5.0, 16.95, 8.74], [2.51, 19.09, 9.65], [2.5, 12.47, 9.45], [5.01, 14.33, 10.27], [2.5, 16.23, 10.66], [5.01, 18.27, 11.43], [5.01, 11.64, 11.47], [2.51, 13.64, 12.09], [2.51, 18.92, 12.74], [2.51, 10.99, 13.38], [5.01, 14.27, 13.39], [2.51, 16.27, 14.04], [0.0, 18.2, 14.7], [5.01, 10.26, 15.35], [2.51, 13.55, 15.36], [0.0, 15.54, 16.0], [2.51, 10.89, 16.65], [0.0, 12.88, 17.29], [2.51, 16.17, 17.3], [5.01, 18.16, 17.94], [0.0, 10.17, 18.61], [2.51, 12.16, 19.25], [5.01, 15.45, 19.26], [2.51, 17.44, 19.9], [5.01, 12.79, 20.55], [2.51, 14.78, 21.19], [5.01, 18.07, 21.2], [5.01, 10.13, 21.84], [2.51, 12.06, 22.51], [5.01, 14.05, 23.15], [2.51, 17.34, 23.16], [0.0, 19.33, 23.8], [2.51, 14.68, 24.49], [0.33, 16.74, 25.13], [4.93, 10.0, 25.19], [2.45, 11.95, 25.87], [4.84, 13.88, 26.15], [2.98, 16.54, 26.84], [0.46, 19.4, 27.42], [4.77, 11.3, 27.81], [0.68, 16.68, 28.39], [3.55, 18.78, 29.54], [1.17, 13.79, 28.57], [3.56, 15.45, 29.61], [2.45, 0.07, 48.78], [0.03, 0.07, 48.77], [3.75, 12.1, 48.27], [1.24, 10.5, 48.41], [2.57, 14.22, 47.91], [4.92, 14.22, 47.91], [3.75, 18.31, 47.61], [1.24, 11.65, 47.62], [3.75, 14.85, 47.64], [1.25, 17.63, 47.07], [3.75, 16.03, 46.9], [1.24, 18.63, 46.14], [3.75, 11.94, 45.96], [1.24, 15.34, 46.18], [2.42, 19.2, 45.72], [0.07, 19.19, 45.72], [3.75, 13.14, 45.26], [1.24, 11.53, 45.18], [2.57, 13.68, 44.84], [4.92, 13.68, 44.84], [2.42, 16.59, 44.05], [0.06, 16.58, 44.05], [3.75, 18.69, 43.66], [1.24, 17.11, 43.6], [2.56, 11.04, 43.18], [4.93, 11.04, 43.18], [3.75, 14.87, 42.86], [1.24, 18.24, 42.83], [3.75, 11.6, 42.78], [1.24, 14.31, 42.19], [3.74, 12.62, 41.86], [1.24, 15.33, 41.28], [3.74, 18.62, 41.23], [1.24, 12.06, 41.2], [2.42, 15.9, 40.88], [0.06, 15.89, 40.88], [3.74, 19.74, 40.46], [1.24, 18.14, 40.39], [2.57, 10.35, 40.01], [4.93, 10.35, 40.01], [2.42, 13.29, 39.21], [0.06, 13.28, 39.21], [3.74, 15.42, 38.84], [1.24, 13.82, 38.77], [2.56, 17.67, 38.34], [4.93, 17.67, 38.35], [3.75, 11.58, 38.02], [1.24, 14.95, 38.0], [3.75, 18.23, 37.94], [1.24, 11.01, 37.36], [3.74, 19.25, 37.03], [1.24, 12.03, 36.45], [3.74, 15.32, 36.39], [1.24, 18.69, 36.37], [2.42, 12.6, 36.05], [0.06, 12.6, 36.05], [3.74, 16.45, 35.62], [1.22, 14.86, 35.6], [2.56, 16.97, 35.15], [4.91, 17.0, 35.19], [2.44, 0.06, 34.4], [0.09, 0.06, 34.34], [3.72, 12.11, 34.02], [1.21, 10.53, 33.94], [2.49, 14.37, 33.49], [4.83, 14.44, 33.54], [3.73, 18.22, 33.17], [1.18, 11.69, 33.2], [3.65, 14.94, 33.07], [1.14, 17.55, 32.49], [3.64, 15.91, 32.09], [1.17, 18.63, 31.62], [3.67, 11.91, 31.52], [1.13, 15.32, 31.68], [2.37, 19.22, 31.35], [0.03, 19.25, 31.24], [3.67, 13.07, 30.79], [1.17, 11.42, 30.78], [2.48, 13.61, 30.39], [4.87, 13.67, 30.52], [2.45, 10.0, 48.78], [0.03, 10.0, 48.77], [3.75, 2.17, 48.27], [1.24, 0.57, 48.41], [2.57, 4.3, 47.91], [4.92, 4.29, 47.91], [3.75, 8.38, 47.61], [1.24, 1.72, 47.62], [3.75, 4.93, 47.64], [1.25, 7.71, 47.07], [3.75, 6.1, 46.9], [1.24, 8.7, 46.14], [3.75, 2.02, 45.96], [1.24, 5.41, 46.18], [2.42, 9.27, 45.72], [0.07, 9.26, 45.72], [3.75, 3.21, 45.26], [1.24, 1.61, 45.18], [2.57, 3.75, 44.84], [4.92, 3.75, 44.84], [2.42, 6.66, 44.05], [0.06, 6.66, 44.05], [3.75, 8.76, 43.66], [1.24, 7.19, 43.6], [2.56, 1.11, 43.18], [4.93, 1.11, 43.18], [3.75, 4.94, 42.86], [1.24, 8.31, 42.83], [3.75, 1.68, 42.78], [1.24, 4.38, 42.19], [3.74, 2.7, 41.86], [1.24, 5.4, 41.28], [3.74, 8.69, 41.23], [1.24, 2.14, 41.2], [2.42, 5.97, 40.88], [0.06, 5.97, 40.88], [3.74, 9.82, 40.46], [1.24, 8.22, 40.39], [2.57, 0.43, 40.01], [4.93, 0.42, 40.01], [2.42, 3.36, 39.21], [0.06, 3.36, 39.21], [3.74, 5.49, 38.84], [1.24, 3.89, 38.77], [2.56, 7.74, 38.34], [4.93, 7.74, 38.35], [3.75, 1.65, 38.02], [1.24, 5.02, 38.0], [3.75, 8.31, 37.94], [1.24, 1.08, 37.36], [3.74, 9.33, 37.03], [1.24, 2.1, 36.45], [3.74, 5.39, 36.39], [1.24, 8.77, 36.37], [2.42, 2.67, 36.05], [0.06, 2.67, 36.05], [3.75, 6.52, 35.62], [1.26, 4.93, 35.6], [2.57, 7.08, 35.19], [4.93, 7.04, 35.15], [2.4, 9.99, 34.34], [0.05, 9.98, 34.4], [3.78, 2.19, 34.02], [1.27, 0.61, 33.94], [2.67, 4.52, 33.54], [5.01, 4.44, 33.48], [3.77, 8.3, 33.17], [1.3, 1.76, 33.21], [3.85, 5.01, 33.07], [1.35, 7.62, 32.48], [3.86, 5.98, 32.08], [1.31, 8.7, 31.62], [3.82, 1.98, 31.53], [1.36, 5.4, 31.67], [2.45, 9.32, 31.23], [0.11, 9.29, 31.36], [3.82, 3.14, 30.79], [1.32, 1.5, 30.79], [2.62, 3.74, 30.51], [0.01, 3.68, 30.39]], "relaxed_positions_A": [[2.51, 4.31, 7.22], [5.0, 7.16, 7.35], [2.5, 10.2, 7.47], [2.5, 1.72, 8.35], [2.5, 7.02, 8.74], [0.01, 9.16, 9.65], [5.01, 2.54, 9.45], [2.5, 4.4, 10.27], [5.01, 6.31, 10.66], [2.51, 8.34, 11.43], [2.5, 1.72, 11.47], [0.0, 3.72, 12.09], [5.01, 8.99, 12.74], [0.0, 1.06, 13.38], [2.51, 4.35, 13.39], [5.01, 6.34, 14.04], [2.51, 8.27, 14.7], [2.51, 0.33, 15.35], [5.01, 3.62, 15.36], [2.51, 5.61, 16.0], [5.01, 0.96, 16.65], [2.51, 2.95, 17.29], [5.01, 6.24, 17.3], [2.51, 8.23, 17.94], [2.51, 0.24, 18.61], [5.01, 2.23, 19.25], [2.51, 5.52, 19.26], [0.0, 7.51, 19.9], [2.51, 2.86, 20.55], [0.0, 4.85, 21.19], [2.51, 8.14, 21.2], [2.51, 0.2, 21.84], [0.0, 2.14, 22.51], [2.51, 4.13, 23.15], [5.01, 7.42, 23.16], [2.51, 9.41, 23.8], [5.01, 4.76, 24.5], [2.18, 6.8, 25.12], [2.59, 0.11, 25.17], [0.06, 2.01, 25.9], [2.69, 3.94, 26.16], [4.54, 6.63, 26.84], [2.04, 9.43, 27.39], [2.71, 1.36, 27.79], [1.76, 6.73, 28.48], [3.95, 8.82, 29.54], [1.31, 3.83, 28.57], [3.95, 5.48, 29.55], [0.0, 14.24, 7.22], [2.5, 17.08, 7.35], [5.01, 0.28, 7.47], [5.01, 11.65, 8.35], [5.0, 16.95, 8.74], [2.51, 19.09, 9.65], [2.5, 12.47, 9.45], [5.01, 14.33, 10.27], [2.5, 16.23, 10.66], [5.01, 18.27, 11.43], [5.01, 11.64, 11.47], [2.51, 13.64, 12.09], [2.51, 18.92, 12.74], [2.51, 10.99, 13.38], [5.01, 14.27, 13.39], [2.51, 16.27, 14.04], [0.0, 18.2, 14.7], [5.01, 10.26, 15.35], [2.51, 13.55, 15.36], [0.0, 15.54, 16.0], [2.51, 10.89, 16.65], [0.0, 12.88, 17.29], [2.51, 16.17, 17.3], [5.01, 18.16, 17.94], [0.0, 10.17, 18.61], [2.51, 12.16, 19.25], [5.01, 15.45, 19.26], [2.51, 17.44, 19.9], [5.01, 12.79, 20.55], [2.51, 14.78, 21.19], [5.01, 18.07, 21.2], [5.01, 10.13, 21.84], [2.51, 12.06, 22.51], [5.01, 14.05, 23.15], [2.51, 17.34, 23.16], [0.0, 19.33, 23.8], [2.51, 14.68, 24.5], [0.32, 16.73, 25.13], [4.93, 10.05, 25.16], [2.45, 11.94, 25.92], [4.84, 13.86, 26.15], [2.97, 16.54, 26.85], [0.46, 19.36, 27.41], [4.81, 11.29, 27.79], [0.73, 16.66, 28.48], [3.55, 18.75, 29.54], [1.17, 13.77, 28.58], [3.55, 15.42, 29.56], [2.45, 0.09, 48.81], [0.03, 0.09, 48.8], [3.75, 12.12, 48.29], [1.24, 10.52, 48.44], [2.58, 14.24, 47.93], [4.92, 14.24, 47.93], [3.75, 18.33, 47.64], [1.24, 11.67, 47.65], [3.75, 14.88, 47.66], [1.25, 17.66, 47.1], [3.75, 16.05, 46.93], [1.25, 18.65, 46.16], [3.75, 11.97, 45.98], [1.24, 15.36, 46.21], [2.42, 19.22, 45.75], [0.07, 19.21, 45.74], [3.75, 13.16, 45.28], [1.24, 11.55, 45.21], [2.57, 13.7, 44.87], [4.93, 13.7, 44.86], [2.42, 16.61, 44.07], [0.06, 16.6, 44.07], [3.75, 18.71, 43.68], [1.24, 17.14, 43.62], [2.57, 11.06, 43.2], [4.93, 11.06, 43.2], [3.75, 14.89, 42.88], [1.24, 18.26, 42.86], [3.75, 11.62, 42.8], [1.24, 14.33, 42.22], [3.75, 12.64, 41.89], [1.24, 15.35, 41.31], [3.75, 18.64, 41.25], [1.24, 12.08, 41.23], [2.42, 15.92, 40.91], [0.06, 15.91, 40.91], [3.75, 19.77, 40.48], [1.24, 18.16, 40.41], [2.57, 10.38, 40.04], [4.93, 10.37, 40.04], [2.42, 13.31, 39.24], [0.06, 13.3, 39.24], [3.75, 15.44, 38.86], [1.24, 13.84, 38.79], [2.57, 17.69, 38.37], [4.93, 17.69, 38.37], [3.75, 11.6, 38.05], [1.24, 14.97, 38.02], [3.75, 18.26, 37.97], [1.24, 11.03, 37.39], [3.75, 19.28, 37.06], [1.24, 12.05, 36.47], [3.75, 15.34, 36.42], [1.24, 18.72, 36.39], [2.42, 12.62, 36.08], [0.06, 12.62, 36.07], [3.74, 16.48, 35.65], [1.22, 14.88, 35.6], [2.56, 16.99, 35.19], [4.92, 17.02, 35.23], [2.44, 0.07, 34.43], [0.09, 0.08, 34.37], [3.72, 12.12, 34.02], [1.21, 10.55, 33.96], [2.49, 14.38, 33.52], [4.83, 14.45, 33.56], [3.73, 18.23, 33.18], [1.18, 11.71, 33.23], [3.65, 14.95, 33.1], [1.14, 17.55, 32.52], [3.64, 15.92, 32.11], [1.17, 18.62, 31.65], [3.66, 11.9, 31.56], [1.13, 15.33, 31.66], [2.38, 19.2, 31.38], [0.03, 19.25, 31.28], [3.67, 13.06, 30.82], [1.16, 11.42, 30.79], [2.47, 13.6, 30.42], [4.86, 13.66, 30.55], [2.45, 10.02, 48.81], [0.03, 10.02, 48.8], [3.75, 2.19, 48.29], [1.24, 0.59, 48.44], [2.58, 4.32, 47.93], [4.92, 4.31, 47.93], [3.75, 8.4, 47.64], [1.24, 1.75, 47.65], [3.75, 4.95, 47.66], [1.25, 7.73, 47.1], [3.75, 6.12, 46.93], [1.25, 8.73, 46.16], [3.75, 2.04, 45.98], [1.24, 5.43, 46.21], [2.42, 9.29, 45.75], [0.07, 9.28, 45.74], [3.75, 3.23, 45.28], [1.24, 1.63, 45.21], [2.57, 3.77, 44.87], [4.93, 3.77, 44.86], [2.42, 6.68, 44.07], [0.06, 6.68, 44.07], [3.75, 8.78, 43.68], [1.24, 7.21, 43.62], [2.57, 1.13, 43.2], [4.93, 1.13, 43.2], [3.75, 4.97, 42.88], [1.24, 8.34, 42.86], [3.75, 1.7, 42.8], [1.24, 4.4, 42.22], [3.75, 2.72, 41.89], [1.24, 5.42, 41.31], [3.75, 8.71, 41.25], [1.24, 2.16, 41.23], [2.42, 5.99, 40.91], [0.06, 5.99, 40.91], [3.75, 9.84, 40.48], [1.24, 8.24, 40.41], [2.57, 0.45, 40.04], [4.93, 0.44, 40.04], [2.42, 3.38, 39.24], [0.06, 3.38, 39.24], [3.75, 5.52, 38.86], [1.24, 3.91, 38.79], [2.57, 7.76, 38.37], [4.93, 7.77, 38.37], [3.75, 1.67, 38.05], [1.24, 5.04, 38.02], [3.75, 8.33, 37.97], [1.24, 1.11, 37.39], [3.75, 9.35, 37.06], [1.24, 2.13, 36.47], [3.75, 5.41, 36.42], [1.24, 8.79, 36.39], [2.42, 2.69, 36.08], [0.06, 2.69, 36.07], [3.75, 6.55, 35.65], [1.27, 4.95, 35.6], [2.57, 7.1, 35.23], [4.93, 7.07, 35.2], [2.4, 10.01, 34.37], [0.05, 10.0, 34.43], [3.78, 2.2, 34.02], [1.27, 0.62, 33.96], [2.66, 4.53, 33.56], [5.0, 4.45, 33.51], [3.77, 8.3, 33.18], [1.3, 1.78, 33.23], [3.84, 5.02, 33.09], [1.35, 7.62, 32.52], [3.86, 6.0, 32.11], [1.31, 8.69, 31.66], [3.83, 1.97, 31.56], [1.36, 5.4, 31.65], [2.45, 9.32, 31.28], [0.11, 9.28, 31.38], [3.83, 3.13, 30.82], [1.33, 1.49, 30.79], [2.63, 3.73, 30.55], [0.02, 3.67, 30.42]], "largest_force_eV_per_A": 0.053}, "notes_on_the_results": {"warnings": ["The joined cell has rearranged, moving an atom of Na in Na₃As by 2.3 Å, and another search could end elsewhere."]}, "run_times": ["structure search with the learned potential PET-MAD and D3 (256 atoms): 1,055 s on 16 vCPUs (AMD EPYC).", "r²SCAN+rVV10 potentials and edges of a bulk crystal in our DFT code, 2 runs (8 to 20 atoms): 5 to 9 s each on 16 vCPUs (AMD EPYC).", "HSE06 band edges of a bulk crystal in our DFT code, 2 runs (8 to 20 atoms): 8 to 14 s each on 16 vCPUs (AMD EPYC, Intel Xeon).", "r²SCAN+rVV10 relaxation of a slab in our DFT code, 5 runs (96 to 256 atoms): 59 to 1,736 s each on 16 vCPUs (AMD EPYC, Intel Xeon).", "r²SCAN+rVV10 single point of a slab in our DFT code, 5 runs (96 to 256 atoms): 65 to 389 s each on 16 vCPUs (AMD EPYC, Intel Xeon)."]}